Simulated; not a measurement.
{"reaction": "Ti(CH3)Cl3 + Al(CH3)3 → Ti(CH3)2Cl2 + Al(CH3)2Cl", "what": "Exchange of ligands in the gas: Cl on Ti changes places with CH3 on the Al of Al(CH3)3.", "about": "One reaction of two uncharged molecules in the gas. The first is a precursor for atomic layer or chemical vapour deposition, a fragment of one or the product of its earlier exchanges, and the other a co-reactant, etchant, by-product or radical that it may meet. Such reactions run where doses overlap, and are only analogues of those on a surface. The reaction was listed by rule, so the same pair may react faster in another way, and its molecules may never have been made. Each is taken as a monomer, though some, such as BH3 and many of Al's, dimerise. Formulas show which atoms are joined, and no multiple bonds.", "method": {"program": "PySCF 2.15.1, in Gaussian basis sets with density fitting. Elements beyond Kr have scalar-relativistic core potentials, and lighter ones no relativity.", "search": "The learned potential OrbMol-v2 searched each molecule's shapes, conformers and spins. It sought the path from random guesses with the bonds half made, and by drawing the free molecules together, and followed each saddle down on both sides. Isomers of one complex are taken to interconvert freely.", "structures": "The lowest few forms of each molecule and the lowest path's saddles were relaxed in ωB97X-D3(BJ), in def2-TZVP with def2-SVP on C and H. So were that path's intermediates, and the reactants' complex and the deepest one where the potential binds them by over 34 kJ/mol, in one whole spin. That functional also gave the harmonic vibrations (by finite differences), the dipoles, the Mayer bond orders and the Hirshfeld charges, whose free atoms are spherical, spin-restricted Hartree–Fock ones.", "energies": "Single points on those structures in def2-TZVPD, with no counterpoise correction. ωB97M-V is the main method, and each molecule has the spin that is lowest in it. Open shells are unrestricted, and so is a singlet saddle, pair's complex or molecule with a partly filled d shell, where ωB97X-D3(BJ) finds that lower. Those states were tested for stability only in that functional, from which the others start. The d⁰ molecules of Cr, Ru and Os were tested too, unless a doubt says otherwise, but are taken as open shells only where all four functionals prefer that by 8 kJ/mol or more, since exact exchange favours it. Other singlet molecules are restricted and untested. r²SCAN has no exact exchange, and usually puts barriers too low. Spin–orbit coupling is left out, but for the levels of free O, OH and halogen atoms, which are from separate first-order PBE0 runs in our DFT code.", "CCSD(T)": "On restricted Hartree–Fock orbitals with a frozen core, in def2-TZVPP, plus MP2's change on going to def2-QZVPP. It isn't extrapolated to a complete basis. Transition metals' outer s and p shells, and the d shells of Ga to Br and In to I, are correlated in these valence bases with no counterpoise correction, which overbinds their saddles and complexes (by up to 26 kJ/mol, or 39%, in a few tests in MP2).", "thermal_terms": "Ideal gases at 1 bar, of rigid rotors with unscaled harmonic vibrations, each in one conformer. The entropy of modes under about 100 cm⁻¹ is damped by Grimme's formula. All the methods share these terms.", "rates": "Transition-state theory from the free reactants over each saddle, with Eckart's tunnelling. That is in series with their meeting, as hard spheres 5 Å across, and with the products' parting, by detailed balance with such a meeting (or for a single product, with its falling apart at kT/h). They're forward rates, in the limit of high pressure, with any complex in a steady state. An error of 10 kJ/mol changes one eightfold at 300 °C. The shared entropies' error can be tenfold too, and isn't in the spread."}, "known_errors": ["Against measurements on small molecules, ωB97M-V missed three of our five marks. Its reaction enthalpies are off by 7 kJ/mol on average (8%) in 27 cases with no transition metal, which passed, and by 20 (24%) in 14 with one, which missed. Its 16 rates of abstraction are off threefold on average, which passed. Its 12 other rates are off twentyfold, and their changes between like cases by 106%, which missed. The worst are its only two of transition metals: Ti(NMe2)4 with NH3 is ten million times too slow, for no known reason, and Fe(CO)4 with H2, which changes spin, 20,000 times too fast. Its 20 activation energies are off by 7 kJ/mol (42%), which missed. In that order CCSD(T), which lacks that Ti case, is off by 6%, 16%, elevenfold, eightfold and 21%. Four more cases have no calculated rate. Nearly all the rates are of silanes and germanes, and none is of Mo, W, Ru, Rh or Ir, nor of an exchange between centres, a silylation, an addition to an oxo or a transfer of O.", "In 47 random cases with a rate, most of them small, a separate search from other random starts gave one over ten times higher in 1 (2%), by 300,000 times, and over ten times lower in 2.", "DFT refines only the potential's lowest saddle for a stage, unless that fails. "], "molecules": {"Ti(CH3)Cl3": {"spin": "singlet", "reacting_bonds": ["Ti–Cl 2.17 Å, order 1.15"], "dipole_D": 1.74, "symmetry_number": 3}, "Al(CH3)3": {"spin": "singlet", "reacting_bonds": ["Al–C 1.96 Å, order 1.05"], "dipole_D": 0.01, "symmetry_number": 6}, "Ti(CH3)2Cl2": {"spin": "singlet", "reacting_bonds": ["Ti–C 2.03 Å, order 1.16"], "dipole_D": 2.15, "symmetry_number": 2}, "Al(CH3)2Cl": {"spin": "singlet", "reacting_bonds": ["Al–Cl 2.11 Å, order 1.14"], "charges_e": ["Al +0.58"], "dipole_D": 2.18, "symmetry_number": 2}}, "reaction_enthalpy_at_298_K_kJ_mol": {"ωB97M-V": -2.1, "PW6B95-D3(BJ)": 3.8, "PBE0-D3(BJ)": 3.9, "r²SCAN-D4": 7.2, "CCSD(T)": 4.8, "range": "9.3 kJ/mol, of values near zero", "signs": "differ"}, "of_which_zero_point_kJ_mol": -1.9, "reaction_entropy_at_298_K_J_mol_K": 16.2, "ωB97M-V_reaction_free_energy_at_1_bar_kJ_mol": {"100 °C": -8.3, "200 °C": -10.3, "300 °C": -12.2, "400 °C": -14.3}, "paths": [{"whole_spin": "singlet", "tries": 128, "path": "The lowest that one search found. A lower one may exist.", "another_search": "Those tries were in two searches, and the other's path is 4.3 powers of ten slower at 300 °C in ωB97M-V.", "stages": [{"no_barrier": "On the potential the free reactants can fall together into an intermediate with both the old and the new bonds with no barrier. ωB97X-D3(BJ) single points at 19 places on that approach, from +2 to -53 kJ/mol over those molecules in their lowest spins, show none over 4 kJ/mol, though one between two of them wouldn't show, and that functional and basis tend to bind more than ωB97M-V does."}, {"no_barrier": "On the potential the free products can fall together into an intermediate with both the old and the new bonds with no barrier. ωB97X-D3(BJ) single points at 18 places on that approach, from +2 to -49 kJ/mol over those molecules in their lowest spins, show none over 4 kJ/mol, though one between two of them wouldn't show, and that functional and basis tend to bind more than ωB97M-V does."}], "lowest_complexes_found": [{"what": "the products' complex", "enthalpy_over_the_free_reactants_at_298_K_kJ_mol": {"ωB97M-V": -75.1, "PW6B95-D3(BJ)": -73.0, "PBE0-D3(BJ)": -70.8, "r²SCAN-D4": -62.4, "range": "12.7 kJ/mol, 18% of their mean size", "signs": "agree"}, "entropy_at_298_K_J_mol_K": -163.8, "parting": ["Ti–Cl 2.50 Å, order 0.56", "Al–C 4.31 Å, order 0.00"], "forming": ["Ti–C 2.03 Å, order 1.20", "Al–Cl 2.27 Å, order 0.63"], "other_bonds_between_the_two": ["Cl–Al 2.29 Å, order 0.60"], "charge_on_the_first_reactants_atoms_e": 0.01}, {"what": "an intermediate with both the old and the new bonds", "enthalpy_over_the_free_reactants_at_298_K_kJ_mol": {"ωB97M-V": -26.5, "PW6B95-D3(BJ)": -40.6, "PBE0-D3(BJ)": -32.5, "r²SCAN-D4": -27.2, "range": "14.1 kJ/mol, 44% of their mean size", "signs": "agree"}, "entropy_at_298_K_J_mol_K": -191.4, "parting": ["Ti–Cl 2.57 Å, order 0.50", "Al–C 2.03 Å, order 0.71"], "forming": ["Ti–C 2.43 Å, order 0.50", "Al–Cl 2.22 Å, order 0.73"], "other_bonds_between_the_two": ["Ti–Al 2.65 Å, order 0.22", "Ti–C 2.56 Å, order 0.38"], "charge_on_the_first_reactants_atoms_e": -0.11}]}], "rates": {"caution": "Some of these results are doubtful; see the notes after them.", "no_saddle": "The methods enter only by the reaction's free energy, so their agreement says nothing of the rate's error.", "°C": [100, 200, 300, 400], "log10_rate_constant_cm3_per_molecule_and_s": {"ωB97M-V": [-9.5, -9.5, -9.4, -9.4], "PW6B95-D3(BJ)": [-9.7, -9.6, -9.5, -9.5], "PBE0-D3(BJ)": [-9.7, -9.6, -9.5, -9.5], "r²SCAN-D4": [-9.9, -9.7, -9.6, -9.5], "CCSD(T)": [-9.7, -9.6, -9.5, -9.5], "range": [0.4, 0.2, 0.2, 0.1]}, "ωB97M-V_log10_chance_per_collision": [0.0, 0.0, 0.0, 0.0], "ωB97M-V_limited_at_300_°C_by": "the reactants' meeting, so this is only a ceiling, and the need to line up can make the real rate far lower", "notes_on_the_results": {"caution": ["The other search's path has a saddle, whose enthalpy in ωB97M-V is -18 kJ/mol over the free reactants, and gives a log10 rate constant of -13.7 at 300 °C. The path here may go through as narrow a pass, whose entropy its ceiling leaves out, so the real rate may be as low as that."]}}, "doubts": ["Some of these results are doubtful; see the notes after them."], "notes_on_the_results": {"doubts": ["The other search's path has a saddle, whose enthalpy in ωB97M-V is -18 kJ/mol over the free reactants, and gives a log10 rate constant of -13.7 at 300 °C. The path here may go through as narrow a pass, whose entropy its ceiling leaves out, so the real rate may be as low as that."]}, "run_times": ["search over shapes, conformers and spins, with the learned potential OrbMol-v2, 4 runs (8 to 13 atoms): 20 to 28 s each on 4 vCPUs (AMD EPYC, Intel Xeon).", "ωB97X-D3(BJ) relaxations and vibrations, and single points in four functionals, in PySCF, 2 runs (8 to 11 atoms): 195 to 237 s each on 8 vCPUs (AMD EPYC).", "ωB97X-D3(BJ) relaxations and vibrations, and single points in four functionals, in PySCF, 2 runs (10 to 13 atoms): 141 to 320 s each on 4 vCPUs (AMD EPYC).", "search for a reaction's path, with the learned potential OrbMol-v2, 2 runs (21 atoms): 621 to 696 s each on 16 vCPUs (AMD EPYC).", "ωB97X-D3(BJ) saddle search and vibrations, and single points in four functionals, in PySCF (21 atoms): 3,585 s on 16 vCPUs (AMD EPYC).", "ωB97X-D3(BJ) single points along a path, in PySCF, 3 runs (21 atoms): 358 to 453 s each on 16 vCPUs (AMD EPYC, Intel Xeon).", "ωB97X-D3(BJ) relaxation of a complex, its vibrations, and single points in four functionals, in PySCF, 6 runs (21 atoms): 1,469 to 2,276 s each on 16 vCPUs (AMD EPYC, Intel Xeon).", "CCSD(T) in a triple-zeta basis, and MP2 in that and a quadruple-zeta one, in PySCF, 3 runs (8 to 13 atoms): 167 to 796 s each on 8 vCPUs (AMD EPYC).", "CCSD(T) in a triple-zeta basis, and MP2 in that and a quadruple-zeta one, in PySCF (11 atoms): 910 s on 16 vCPUs (AMD EPYC)."]}